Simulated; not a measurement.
{"formula": "Ac2MgIrO6", "space_group": "P2_1/c", "property": "magnetic ground state among collinear orders", "method": {"name": "r²SCAN", "program": "The DFT code, and the DFT code for spin–orbit coupling, in r²SCAN's locally collinear form", "known_error": "On oxides and halides that come out as metals without a U in our tests, it told rightly whether a magnet has a net moment or is an antiferromagnet in 25 of 44, and gave moments to 32 of 38 that have no magnetic order."}, "notes": ["The moments are spins alone, and a site's is that within a sphere whose radius is about 0.4 of its atom's shortest bond. That holds only a third to three quarters of a 4d or 5d ion's spin.", "A label such as O1 counts that element's sites, in the structure's order.", "The values with spin–orbit coupling rest on a further run, with no atom moved and the spins started along c. All the others leave it out.", "The ground state's two gaps alone don't show whether spin–orbit coupling has inverted the bands.", "Without a U, r²SCAN can turn an insulating oxide or halide with moments into a metal.", "The magnetic orders were compared without spin–orbit coupling, which is strong on Ir, and can change which is lowest.", "r²SCAN can give a metal moments that are too large, or that the real one lacks, and can choose the wrong order."], "caution": "Some of these results are doubtful; see the notes after them.", "structure": {"cell": {"a": 5.762, "b": 5.637, "c": 9.825, "beta": 126.1}, "sites": [["Mg", "2a", 0, 0, 0], ["Ac", "4e", 0.2534, 0.0095, 0.7501], ["Ir", "2d", 0.5, 0, 0.5], ["O", "4e", 0.1929, 0.0021, 0.2529], ["O", "4e", 0.2714, 0.7376, 0.0345], ["O", "4e", 0.2944, 0.2444, 0.0315]], "relaxed_in": "r²SCAN", "starting_structure": "a guess, made by putting other elements into another crystal's structure, and relaxing or resizing it with learned potentials"}, "values": {"magnetic_order": "ferromagnetic", "kind_of_order_is_decided_in_this_method": true, "net_moment_μB_per_formula_unit": 1.0, "magnetisation_T": 0.09, "site_moments_μB": {"Ir": 0.46, "O1": 0.08, "O3": 0.07}, "spin_polarisation_at_fermi_level_percent": -100, "whole_band_gap_of_the_insulating_spin_eV": 2.88, "with_spin_orbit": {"sizes_of_spin_moments_μB": {"Ir": 0.12}, "net_spin_moment_μB_per_formula_unit": 0.23}, "without_it_on_the_same_k_points": {"sizes_of_spin_moments_μB": {"Ir": 0.46}, "net_spin_moment_μB_per_formula_unit": 1.0}, "list_of_orders": [{"order": "parallel spins", "energy_meV_per_magnetic_atom": 0}, {"order": "spins opposed in 2/5 of the Ir–Ir pairs at 5.65 Å and all at 5.76 Å", "energy_meV_per_magnetic_atom": 4.3}, {"order": "spins opposed in 2/5 of the Ir–Ir pairs at 5.65 Å and none at 5.76 Å", "energy_meV_per_magnetic_atom": 5.0}, {"order": "spins opposed in 3/5 of the Ir–Ir pairs at 5.65 Å and none at 5.76 Å", "energy_meV_per_magnetic_atom": 7.1}]}, "ground_state": {"method": "r²SCAN", "program": "The DFT code, and the DFT code for spin–orbit coupling, in r²SCAN's locally collinear form", "energy_above_hull_meV_per_atom": 0}, "notes_on_the_results": {"notes": ["By their coarse meshes of k-points, the list's energies can be several meV off.", "The polarisation is averaged over about 0.1 eV, and is negative since it favours the minority spin.", "This is the lowest state found from nine collinear starts. The list's distances and energies, per Ir, are from rougher runs with fewer k-points, on the structure relaxed from parallel spins. With the two compared states relaxed and with the full k-points, the best other state lies 4.0 meV per Ir higher. The list leaves out further states, from +8.3 up.", "It is a half-metal, with its gap in the majority spin.", "The run with the coupling has a gap of 0.25 eV, and the ground state has none without it, where one under 0.05 eV counts as none. With the coupling, single spins ended up to 51° from their starting order and axis, so its changes include that.", "With spin–orbit coupling, Ir's spin density can point many ways within each atom, and r²SCAN has no unique form for that. The run with it takes the locally collinear form, which follows the spin's direction at each point. The gap and Ir's spin can depend strongly on that choice, and on the code. The projected form, which is the DFT code's default and takes only the spin along one axis, tends to give narrower gaps, and the multicollinear form wider ones. None is known to be the most accurate.", "The integral of the spin density's size, whatever its direction, is 0.99 μB per formula unit with the coupling and 1.07 without it."]}}